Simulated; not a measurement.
{"formula": "Ti2Mn3Al", "space_group": "P6_3/mmc", "property": "Bader charges", "method": {"name": "r²SCAN, with Bader's analysis of the density", "program": "our DFT code", "known_error": "In our tests on over 100 crystals, our DFT code's and VASP's mean charges of an element differed by 0.01 e in the median, and by about 0.3 e at most, in perchlorates, where our DFT code's match a calculation with all the electrons."}, "notes": ["A Bader charge is not an oxidation state: in a salt it's usually smaller, and in an alloy it also counts how the atoms share the space.", "Our own script averages the atoms' charges, and gives any maximum of the density on a bond between two like atoms of a non-metal or metalloid to those atoms.", "Electrons between the atoms, as in an electride, count as an atom's unless the density has a maximum there.", "The remaining notes are on the crystal's structure and ground state.", "A non-collinear magnetic order, of which none was calculated, may be lower.", "r²SCAN can give a metal moments that are too large, or that the real one lacks, and can choose the wrong order."], "caution": "The crystal's structure or ground state is in some doubt; see the notes after the results.", "values": {"mean_charges_e": {"Ti": 1.15, "Mn": -0.91, "Al": 0.43}, "mean_basin_volumes_Å3": {"Ti": 11.9, "Mn": 17.2, "Al": 12.4}}, "structure": {"cell": {"a": 4.994, "c": 8.134}, "sites": [["Ti", "4f", "1/3", "2/3", 0.0681], ["Mn", "6h", 0.8273, 0.6546, 0.25], ["Al", "2a", 0, 0, 0]], "relaxed_in": "r²SCAN", "starting_structure": "a guess, made by putting other elements into a known structure and scaling its cell"}, "ground_state": {"method": "r²SCAN", "program": "our DFT code", "energy_above_hull_meV_per_atom": 50, "magnetic_order": "antiferromagnetic"}, "notes_on_the_results": {"notes": ["The remaining notes are on the crystal's structure and ground state.", "In its magnetic order, a distortion strains the crystal by up to 3.0% and shifts atoms by up to 0.04 Å, which is averaged out in the structure that is given."]}, "run_times": {"this_property": ["Our DFT code, r²SCAN single point with Bader charges (12 atoms, 500 k-points, spin-polarised): 52 s on 16 vCPUs (AMD EPYC)."]}}